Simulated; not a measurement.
{"material": "Fm-3m Ni(100) on R3c LiNbO₃(11-20)", "family": "metals on semiconductors and insulators", "design": {"substrate": "LiNbO3", "film": "Ni", "fit": 1}, "method": "One abrupt interface between two stoichiometric slabs in vacuum, at 0 K, with the film strained to the substrate. Indices are on the axes of each space group's standard setting. Each crystal was relaxed beforehand in r²SCAN+rVV10 in VASP. The learned potential PET-MAD ranked its faces and endings, and with D3 chose the arrangement, and but for magnetic metals and some other magnets set the film's thinning and inner displacements and each slab's far face, which DFT holds as they are. r²SCAN+rVV10 in our DFT code (PAW, 480 eV, dipole correction) relaxed up to 6 Å on each side of the interface, and the same atoms of each slab alone, for up to three pairs of endings. The values are those of the pair with the highest work of separation less the cost of its two cuts, which is the potential's less what the bare slabs gain in DFT. That pair's bare substrate is then looked up in a table, made once beforehand, of the slabs that this library's calculations relaxed for the same cut of that face. The lowest in the same cell and on the same k-mesh is taken, unless one on another mesh, or in a smaller cell that tiles this one, is clearly lower. Any with more paired anions is passed over. The table's slab is run as it stands, in this cell and on this k-mesh, and here it's 0.10 J/m² lower than the search's own. So the work of separation, the substrate's bare levels and the dipole are that slab's. The bare film is the search's own, and may not be its lowest. The field that carries the joined cell's band edges to the interface is still fitted with the search's own slab. Band edges are those of the unstrained bulk crystals in HSE06, plus any spin–orbit shift, lined up by the atoms' potentials in each slab's middle, and followed to the interface along any field there. The spin–orbit shifts of LiNbO₃ are from r²SCAN in VASP.", "check_against_measurements": {"summary": "The barriers were compared with published measurements on 249 pairs, whatever face was measured and with a pair's two barriers related by its measured gap, and were 0.45 eV off for electrons and 0.53 for holes (root mean square), with the largest misses on wide gaps. Their differences between two substrates under one metal beat predicting none, though for electrons only narrowly without the gaps of over 5 eV, but those between two metals on one substrate didn't: they were 0.44 eV off against 0.38, though 70% of those measured at 0.2 eV or more had the right sign. The works were compared with those of 62 pairs, mostly from liquid drops on ceramics or glass and then raised by 28% (the median by which the solid metals' calculated surface energies exceed their liquids' measured surface tensions), and were 0.76 J/m² too high on average, most of all on nitrides, SiC and diamond, and their differences were worse than predicting none (1.04 against 0.54 J/m²). The dipole is unchecked. Where two metals' barriers were calculated to differ by 0.65 eV or more, the measured difference was typically a third of that, so a ranking of metals is the calculation's, and may not hold in real contacts. The 25 electron barriers that were calculated at 0.6 eV or less, with 1.5 eV or more for holes, were 0.5 eV too low on average. About a fifth of the library was added after this comparison: most of its magnets, ordered alloys and semimetals, every crystal of over 24 atoms, and those with Pr, Nd or a noble gas. Eleven electron barriers with those metals, seven of them Cr's, were then 0.77 eV off, or 0.43 without Cr on BN, which was 2.2 eV too low. Three more were stopped unfinished.", "properties": {"electron barrier": {"bar": "missed, with an error in a change of substrate of 0.63 eV, against a bar of 0.40 and 1.31 for predicting no change", "least_change_taken_as_resolved": "0.65 eV"}, "hole barrier": {"bar": "missed, with an error in a change of substrate of 0.80 eV, against a bar of 0.40 and 1.71 for predicting no change", "least_change_taken_as_resolved": "0.8 eV"}}, "failed": {"a barrier's change between two metals on one substrate": "an error of 0.44 eV, against a bar of 0.40 and 0.38 for predicting no change", "work of separation": "an error in a change of 1.04 J/m², against a bar of 0.45 and 0.54 for predicting no change"}}, "known_limit": "Against measurements of liquid metals on crystals with a gap, this method's works of separation did worse than predicting no change. They are those of ideal, clean faces, and can be many times the measured ones, above all on diamond, SiC and nitrides. Our DFT code often warns that a k-mesh, which is shifted off Γ, lacks the crystal's symmetry. For 107 bulk crystals with that warning, the HSE06 gaps were within 0.1 eV of VASP's. Its effect on the slabs is untested.", "warnings": ["Nothing tests how far the two crystals would react in time, or whether this interface could be grown. Other faces, endings or oxygen contents can give very different values."], "caution": "Some of these results are doubtful; see the notes after them.", "substrate": {"formula": "LiNbO3", "space_group": "R3c", "lattice_lengths_A": [5.112, 5.112, 13.817], "face": "(11-20)", "cells_in_the_ending": 1, "outer_planes_before_relaxing": "O₂, O at 0.3 Å, Li₂Nb₂ at 1.0 Å, O₂ at 1.8 Å", "on_the_relaxed_bare_face": "each element's outermost atom lies at a depth of 0.0 Å for O, 1.3 Å for Nb and 1.6 Å for Li", "hse06_gap_eV": 4.98, "r2scan_rvv10_gap_without_spin_orbit_coupling_eV": 4.02, "spin_orbit_coupling_included": true, "bare_ionisation_energy_eV": 9.14, "bare_electron_affinity_eV": 4.15}, "film": {"formula": "Ni", "space_group": "Fm-3m", "lattice_lengths_A": [3.469, 3.469, 3.469], "face": "(100)", "cells_in_the_ending": 1, "outer_planes_before_relaxing": "Ni, Ni at 1.7 Å", "note": "The lattice lengths are the unstrained crystal's, and the bare levels the strained film's.", "bare_work_function_eV": 5.09}, "fit": "7 cells of Ni(100) on 1 of LiNbO₃(11-20), with [01-3] along [1-10-1], in 40.8 Å² and 129 atoms; the film is strained by +1.4% and −4.5% in the plane and +1.7% along its normal", "values": {"electron_barrier_eV": 1.27, "hole_barrier_eV": 3.72, "work_of_separation_J_per_m2": 1.79, "shortest_distance_across_A": 1.89, "interface_dipole_eV": -0.33}, "standard_errors": {}, "definitions": {"electron_barrier_eV": "The substrate's conduction edge less the Fermi level.", "hole_barrier_eV": "The Fermi level less the substrate's valence edge.", "work_of_separation_J_per_m2": "The energy to part the interface into two relaxed slabs, with the film still strained.", "shortest_distance_across_A": "The shortest distance between an atom of the substrate and one of the film.", "interface_dipole_eV": "How far joining raises the film's levels against the substrate's, from where a common vacuum level puts them."}, "search": ["the learned potential PET-MAD, with D3's dispersion, relaxed 32 placings of 2 pairs of endings, and has a work of separation of 2.01 J/m² for this one, against its own bare slabs", "LiNbO₃ ends, before relaxing and in one cell of its face, in O₂, O at 0.3 Å, Li₂Nb₂ at 1.0 Å, O₂ at 1.8 Å", "in the search, ferromagnetic Ni kept its bulk's structure throughout"], "other_endings": ["with LiNbO₃ ending in O, O at 0.7 Å, O at 1.0 Å, Li₂Nb₂ at 1.7 Å (the cut goes through a plane of O₃, and leaves it partly filled, with O), the search's own cells rank 0.25 J/m² behind in the same DFT, and that pair was taken no further"], "bonding": "shortest distance across 1.89 Å (Ni–O, the film's atom first); contacts within 1.17 times their covalent radii and 0.7 Å of both atoms' shortest: Ni–O 12.3 per nm² at 1.89–1.99 Å, Ni–Nb 4.9 per nm² at 2.43–2.83 Å, Ni–Li 2.5 per nm² at 2.63 Å", "structure": {"cell_A": [[5.47, 0.0, 0.0], [0.692, 7.455, 0.0], [0.0, 0.0, 46.08]], "symbols": "O O O Li Li Nb Nb O O O O O O Li Li Nb Nb O O O O O O Li Li Nb Nb O O O O O O Li Li Nb Nb O O O O O O Li Li Nb Nb O O O O O O Li Li Nb Nb O O O O O O Li Li Nb Nb O O O O O O Li Li Nb Nb O O O Ni Ni Ni Ni Ni Ni Ni Ni Ni Ni Ni Ni Ni Ni Ni Ni Ni Ni Ni Ni Ni Ni Ni Ni Ni Ni Ni Ni Ni Ni Ni Ni Ni Ni Ni Ni Ni Ni Ni Ni Ni Ni Ni Ni Ni Ni Ni Ni Ni", "substrate_atoms": 80, "positions_from_the_learned_potential_A": [[4.74, 6.53, 7.13], [2.47, 2.19, 7.26], [0.58, 4.11, 7.37], [3.53, 3.79, 7.9], [2.83, 0.3, 7.87], [0.92, 2.32, 8.17], [0.65, 5.93, 8.05], [0.73, 0.36, 8.2], [2.71, 5.44, 8.9], [4.52, 2.68, 9.11], [1.71, 2.8, 9.8], [5.45, 5.62, 9.74], [3.28, 0.34, 9.93], [6.03, 7.36, 10.77], [5.73, 3.83, 10.69], [3.5, 5.82, 10.53], [3.4, 2.08, 10.61], [3.7, 4.1, 11.27], [5.14, 1.73, 11.54], [2.12, 6.5, 11.58], [4.9, 6.46, 12.19], [2.43, 1.81, 12.27], [0.98, 4.07, 12.52], [3.08, 3.73, 13.18], [2.74, 0.0, 13.18], [0.55, 2.1, 13.18], [0.89, 5.83, 13.18], [0.64, 0.35, 13.85], [2.79, 5.52, 14.09], [4.56, 2.76, 14.17], [1.82, 2.76, 14.75], [5.53, 5.52, 14.84], [3.37, 0.35, 15.08], [0.0, 0.0, 15.74], [0.35, 3.73, 15.74], [3.63, 5.83, 15.74], [3.28, 2.1, 15.74], [3.72, 4.07, 16.4], [5.18, 1.79, 16.64], [2.17, 6.49, 16.73], [4.91, 6.49, 17.31], [2.44, 1.79, 17.39], [0.98, 4.07, 17.63], [3.08, 3.73, 18.3], [2.74, 0.0, 18.3], [0.55, 2.1, 18.3], [0.89, 5.83, 18.3], [0.64, 0.35, 18.96], [2.79, 5.52, 19.2], [4.56, 2.76, 19.29], [1.82, 2.76, 19.86], [5.53, 5.52, 19.95], [3.37, 0.35, 20.19], [0.0, 0.0, 20.85], [0.35, 3.73, 20.85], [3.63, 5.83, 20.85], [3.28, 2.1, 20.85], [3.72, 4.07, 21.52], [5.19, 1.78, 21.78], [2.17, 6.5, 21.85], [4.89, 6.51, 22.43], [2.47, 1.81, 22.54], [0.97, 4.07, 22.77], [3.1, 3.67, 23.42], [2.71, 0.03, 23.36], [0.58, 2.1, 23.41], [0.88, 5.84, 23.38], [0.69, 0.33, 24.07], [2.8, 5.49, 24.28], [4.6, 2.72, 24.44], [1.88, 2.73, 25.04], [5.52, 5.57, 25.06], [3.42, 0.33, 25.39], [0.07, 0.08, 25.88], [5.8, 3.73, 25.8], [3.6, 5.94, 25.89], [3.36, 2.15, 26.08], [3.82, 4.11, 26.51], [5.29, 1.91, 26.87], [1.96, 6.3, 26.85], [4.64, 6.23, 38.95], [0.79, 6.76, 37.18], [4.64, 6.23, 35.42], [0.79, 6.76, 33.65], [4.64, 6.23, 31.89], [0.79, 6.76, 30.13], [4.64, 6.23, 28.36], [4.93, 0.91, 38.95], [1.07, 1.44, 37.18], [4.93, 0.91, 35.42], [1.07, 1.44, 33.65], [4.93, 0.91, 31.89], [1.07, 1.44, 30.13], [4.93, 0.91, 28.36], [2.4, 7.3, 38.95], [3.32, 0.37, 37.18], [2.4, 7.3, 35.42], [3.32, 0.37, 33.65], [2.4, 7.3, 31.89], [3.32, 0.37, 30.13], [2.4, 7.3, 28.36], [0.44, 3.04, 38.95], [2.05, 3.57, 37.18], [0.44, 3.04, 35.42], [2.05, 3.57, 33.65], [0.44, 3.04, 31.89], [2.05, 3.57, 30.13], [0.44, 3.04, 28.36], [2.69, 1.97, 38.95], [4.3, 2.5, 37.18], [2.69, 1.97, 35.42], [4.3, 2.5, 33.65], [2.69, 1.97, 31.89], [4.3, 2.5, 30.13], [2.69, 1.97, 28.36], [1.42, 5.17, 38.95], [3.03, 5.7, 37.18], [1.42, 5.17, 35.42], [3.03, 5.7, 33.65], [1.42, 5.17, 31.89], [3.03, 5.7, 30.13], [1.42, 5.17, 28.36], [3.66, 4.1, 38.95], [5.28, 4.63, 37.18], [3.66, 4.1, 35.42], [5.28, 4.63, 33.65], [3.66, 4.1, 31.89], [5.28, 4.63, 30.13], [3.66, 4.1, 28.36]], "relaxed_positions_A": [[4.74, 6.53, 7.13], [2.47, 2.19, 7.26], [0.58, 4.11, 7.37], [3.53, 3.79, 7.9], [2.83, 0.3, 7.87], [0.92, 2.32, 8.17], [0.65, 5.93, 8.05], [0.73, 0.36, 8.2], [2.71, 5.44, 8.9], [4.52, 2.68, 9.11], [1.71, 2.8, 9.8], [5.45, 5.62, 9.74], [3.28, 0.34, 9.93], [6.03, 7.36, 10.77], [5.73, 3.83, 10.69], [3.5, 5.82, 10.53], [3.4, 2.08, 10.61], [3.7, 4.1, 11.27], [5.14, 1.73, 11.54], [2.12, 6.5, 11.58], [4.9, 6.46, 12.19], [2.43, 1.81, 12.27], [0.98, 4.07, 12.52], [3.08, 3.73, 13.18], [2.74, 0.0, 13.18], [0.55, 2.1, 13.18], [0.89, 5.83, 13.18], [0.64, 0.35, 13.85], [2.79, 5.52, 14.09], [4.56, 2.76, 14.17], [1.82, 2.76, 14.75], [5.53, 5.52, 14.84], [3.37, 0.35, 15.08], [0.0, 0.0, 15.74], [0.35, 3.73, 15.74], [3.63, 5.83, 15.74], [3.28, 2.1, 15.74], [3.72, 4.07, 16.4], [5.18, 1.79, 16.64], [2.17, 6.49, 16.73], [4.91, 6.49, 17.31], [2.44, 1.79, 17.39], [0.98, 4.07, 17.63], [3.08, 3.73, 18.3], [2.74, 0.0, 18.3], [0.55, 2.1, 18.3], [0.89, 5.83, 18.3], [0.64, 0.35, 18.96], [2.79, 5.52, 19.2], [4.56, 2.76, 19.29], [1.82, 2.76, 19.86], [5.53, 5.52, 19.95], [3.37, 0.35, 20.19], [0.0, 0.0, 20.85], [0.35, 3.73, 20.85], [3.63, 5.83, 20.85], [3.28, 2.1, 20.85], [3.72, 4.07, 21.52], [5.19, 1.79, 21.76], [2.16, 6.48, 21.83], [4.89, 6.5, 22.42], [2.46, 1.8, 22.51], [0.97, 4.07, 22.77], [3.09, 3.67, 23.45], [2.74, 0.04, 23.39], [0.56, 2.11, 23.42], [0.88, 5.84, 23.4], [0.68, 0.33, 24.06], [2.78, 5.5, 24.29], [4.58, 2.71, 24.41], [1.86, 2.71, 25.03], [5.51, 5.58, 25.06], [3.38, 0.34, 25.39], [0.04, 0.09, 25.87], [5.77, 3.72, 25.79], [3.59, 5.96, 25.91], [3.32, 2.15, 26.14], [3.81, 4.1, 26.46], [5.22, 1.85, 26.83], [1.95, 6.31, 26.83], [4.62, 6.23, 38.96], [0.77, 6.76, 37.19], [4.62, 6.23, 35.43], [0.77, 6.76, 33.66], [4.63, 6.23, 31.9], [0.78, 6.77, 30.14], [4.63, 6.23, 28.53], [4.91, 0.91, 38.96], [1.05, 1.44, 37.19], [4.91, 0.91, 35.43], [1.05, 1.44, 33.66], [4.91, 0.91, 31.91], [1.04, 1.43, 30.15], [4.81, 0.88, 28.39], [2.38, 7.3, 38.96], [3.3, 0.37, 37.19], [2.38, 7.3, 35.43], [3.3, 0.37, 33.66], [2.37, 7.29, 31.92], [3.28, 0.38, 30.18], [2.47, 7.33, 28.36], [0.42, 3.04, 38.96], [2.03, 3.57, 37.19], [0.42, 3.04, 35.43], [2.03, 3.57, 33.66], [0.42, 3.04, 31.9], [2.01, 3.58, 30.12], [0.48, 2.98, 28.3], [2.67, 1.97, 38.96], [4.28, 2.5, 37.19], [2.67, 1.97, 35.43], [4.28, 2.5, 33.66], [2.66, 1.98, 31.9], [4.28, 2.52, 30.15], [2.64, 1.99, 28.47], [1.4, 5.17, 38.96], [3.01, 5.7, 37.19], [1.4, 5.17, 35.43], [3.01, 5.7, 33.66], [1.4, 5.16, 31.9], [3.0, 5.68, 30.15], [1.33, 5.17, 28.31], [3.64, 4.1, 38.96], [5.26, 4.63, 37.19], [3.64, 4.1, 35.43], [5.26, 4.63, 33.66], [3.65, 4.1, 31.9], [5.28, 4.61, 30.12], [3.65, 4.13, 28.34]], "largest_force_eV_per_A": 0.026}, "notes_on_the_results": {"warnings": ["Alone, the slab of LiNbO₃ has rearranged, moving an atom of O by 2.3 Å. Its bare levels are that slab's, and the work is measured against it.", "The method joins the film to the table's slab again only where under 0.5 J/m² of work is left, so this joined cell is the search's own, and may not be the lowest. A lower one would have a higher work, and could have another line-up and dipole.", "The comparison with measurements had each search's own bare slabs and joined cell, so it doesn't test a work that is found this way.", "The comparison with measurements had no search of the whole zone, and took every spin–orbit shift from r²SCAN, so it doesn't test how the edges of LiNbO₃ are found here."]}, "run_times": ["structure search with the learned potential PET-MAD and D3 (129 atoms): 461 s on 16 vCPUs (AMD EPYC).", "r²SCAN+rVV10 potentials and edges of a bulk crystal in our DFT code (10 atoms): 6 s on 16 vCPUs (AMD EPYC).", "HSE06 band edges of a bulk crystal in our DFT code (10 atoms): 9 s on 16 vCPUs (AMD EPYC).", "r²SCAN+rVV10 relaxation of a slab in our DFT code, 5 runs (49 to 129 atoms): 39 to 2,089 s each on 16 vCPUs (AMD EPYC, Intel Xeon).", "r²SCAN+rVV10 single point of a slab in our DFT code, 2 runs (129 atoms): 256 to 274 s each on 60 vCPUs (AMD EPYC).", "r²SCAN+rVV10 single point of a slab in our DFT code, 3 runs (49 to 80 atoms): 41 to 80 s each on 16 vCPUs (AMD EPYC).", "r²SCAN+rVV10 single point of the table's slab in our DFT code (80 atoms): 101 s on 16 vCPUs (Intel Xeon).", "HSE06 band edges of LiNbO₃, at listed points and over the zone, in our DFT code (10 atoms): 19 s on 16 vCPUs (AMD EPYC)."]}